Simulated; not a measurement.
{"series": "Ordered monolayers: R = biphenyl-4-yl; bare Al(111); 4.15 molecules per nm²", "what_changes": "the head", "about": "These values are gathered from the members' own records, and the series may have further members that aren't given here. A pair of members is compared in the methods that have both. The methods disagree on it if two put it in opposite orders, each by more than any stated margin, and it's otherwise too close to tell if one is within that margin. Signs are counted likewise. A percentage is null where the mean size is within the margin. Agreement between methods doesn't show that they're right.", "quantities": [{"quantity": "the energy of the equation, per molecule, in eV", "methods_and_checks": ["Plane-wave PAW DFT in VASP 6.6.1, at 0 K with no vibrations. rev-vdW-DF2 relaxed the structures, and r²SCAN+rVV10, optB88-vdW and BEEF-vdW are single points on those. This slab is thin: in single points with six more planes, three layers bound 0.05 to 0.14 eV (3 to 4%) more weakly, and their changes of work function were up to 0.1 eV (8%) more negative. These calculations missed our marks against measured monolayers, as their changes of work function are off by 69 to 87%, mostly too negative, and their energies are unchecked. A second, harder search of 55 random layers found a packing over 0.1 eV lower for 3 of them, by up to 0.3 eV (16%). It moved their changes of work function, which depend strongly on the packing, by about 0.14 eV (12%) on average, and by up to 1.6 eV."], "members": [{"member": "R–COOH → RCOO* + ½ H₂", "rev-vdW-DF2": -2.45, "r²SCAN+rVV10": -2.46, "optB88-vdW": -2.84, "BEEF-vdW": -2.19}, {"member": "R–PO(OH)₂ → RPO₃H* + ½ H₂", "note": "A proton has passed between the cell's heads, which hold 0 and 2 acidic H, so the equation gives only their average form.", "rev-vdW-DF2": -3.08, "r²SCAN+rVV10": -3.13, "optB88-vdW": -3.5, "BEEF-vdW": -2.57}, {"member": "R–SH → RS* + ½ H₂", "rev-vdW-DF2": -1.77, "r²SCAN+rVV10": -1.75, "optB88-vdW": -2.06, "BEEF-vdW": -1.31}], "agreement": {"margin": 0.1, "all methods": {"on_each_member's_sign": {"agree": 3, "disagree": 0}, "on_each_pair's_order": {"agree": 3, "disagree": 0}}, "r²SCAN+rVV10 against rev-vdW-DF2": {"on_each_member's_sign": {"agree": 3, "disagree": 0}, "on_each_pair's_order": {"agree": 3, "disagree": 0}, "mean_difference": -0.0133, "mean_absolute_difference_as_percent_of_the_mean_size": 1.1, "mean_absolute_difference_in_changes_between_members_as_percent_of_their_mean_size": 5.3}, "optB88-vdW against rev-vdW-DF2": {"on_each_member's_sign": {"agree": 3, "disagree": 0}, "on_each_pair's_order": {"agree": 3, "disagree": 0}, "mean_difference": -0.367, "mean_absolute_difference_as_percent_of_the_mean_size": 15.1, "mean_absolute_difference_in_changes_between_members_as_percent_of_their_mean_size": 9.9}, "BEEF-vdW against rev-vdW-DF2": {"on_each_member's_sign": {"agree": 3, "disagree": 0}, "on_each_pair's_order": {"agree": 3, "disagree": 0}, "mean_difference": 0.41, "mean_absolute_difference_as_percent_of_the_mean_size": 16.8, "mean_absolute_difference_in_changes_between_members_as_percent_of_their_mean_size": 19.1}}}, {"quantity": "the change of work function, in eV", "methods_and_checks": ["Plane-wave PAW DFT in VASP 6.6.1, at 0 K with no vibrations. rev-vdW-DF2 relaxed the structures, and r²SCAN+rVV10, optB88-vdW and BEEF-vdW are single points on those. This slab is thin: in single points with six more planes, three layers bound 0.05 to 0.14 eV (3 to 4%) more weakly, and their changes of work function were up to 0.1 eV (8%) more negative. These calculations missed our marks against measured monolayers, as their changes of work function are off by 69 to 87%, mostly too negative, and their energies are unchecked. A second, harder search of 55 random layers found a packing over 0.1 eV lower for 3 of them, by up to 0.3 eV (16%). It moved their changes of work function, which depend strongly on the packing, by about 0.14 eV (12%) on average, and by up to 1.6 eV."], "members": [{"member": "R–COOH → RCOO* + ½ H₂", "rev-vdW-DF2": -1.44, "r²SCAN+rVV10": -1.64, "optB88-vdW": -1.38, "BEEF-vdW": -1.4}, {"member": "R–PO(OH)₂ → RPO₃H* + ½ H₂", "note": "A proton has passed between the cell's heads, which hold 0 and 2 acidic H, so the equation gives only their average form.", "rev-vdW-DF2": -1.79, "r²SCAN+rVV10": -1.98, "optB88-vdW": -1.72, "BEEF-vdW": -1.74}, {"member": "R–SH → RS* + ½ H₂", "rev-vdW-DF2": -0.7, "r²SCAN+rVV10": -0.8, "optB88-vdW": -0.64, "BEEF-vdW": -0.62}], "agreement": {"margin": 0.3, "all methods": {"on_each_member's_sign": {"agree": 3, "disagree": 0}, "on_each_pair's_order": {"agree": 3, "disagree": 0}}, "r²SCAN+rVV10 against rev-vdW-DF2": {"on_each_member's_sign": {"agree": 3, "disagree": 0}, "on_each_pair's_order": {"agree": 3, "disagree": 0}, "mean_difference": -0.163, "mean_absolute_difference_as_percent_of_the_mean_size": 12.5, "mean_absolute_difference_in_changes_between_members_as_percent_of_their_mean_size": 9.2}, "optB88-vdW against rev-vdW-DF2": {"on_each_member's_sign": {"agree": 3, "disagree": 0}, "on_each_pair's_order": {"agree": 3, "disagree": 0}, "mean_difference": 0.0633, "mean_absolute_difference_as_percent_of_the_mean_size": 4.8, "mean_absolute_difference_in_changes_between_members_as_percent_of_their_mean_size": 0.9}, "BEEF-vdW against rev-vdW-DF2": {"on_each_member's_sign": {"agree": 3, "disagree": 0}, "on_each_pair's_order": {"agree": 3, "disagree": 0}, "mean_difference": 0.0567, "mean_absolute_difference_as_percent_of_the_mean_size": 4.3, "mean_absolute_difference_in_changes_between_members_as_percent_of_their_mean_size": 3.7}}}]}